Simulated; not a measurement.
{"series": "Covers on the 1.09 nm (110) film of Ir (fcc)", "what_changes": "the element on its upper face, at 9.5 atoms per nm²", "about": "These values are gathered from the members' own records, and the series may have further members that aren't given here. A pair of members is compared in the methods that have both. The methods disagree on it if two put it in opposite orders, each by more than any stated margin, and it's otherwise too close to tell if one is within that margin. Signs are counted likewise. A percentage is null where the mean size is within the margin. Agreement between methods doesn't show that they're right.", "quantities": [{"quantity": "the change in the ballistic conductance along [1-10], in % of the bare film's", "methods_and_checks": ["Plane-wave DFT in VASP, for perfect, free-standing cuts through the crystal, relaxed in r²SCAN, and scaled to each other method's lattice. The cover has one atom in each repeat of the bare film, or 9.5 per nm². It's perfectly ordered, so it changes the bands but scatters nothing. Its atoms lie 2.7 Å apart, in rows that are 3.9 Å apart and run at 0° to [1-10] and 90° to [001]. PBEsol+SOC has spin–orbit coupling. Sizes are nominal. The ballistic conductance counts the open channels at 300 K, and isn't a resistivity. It hasn't been checked against measurements."], "members": [{"member": "Cl", "note": "It has moments in r²SCAN, unlike the bulk in these runs. r²SCAN tends to overestimate a metal's moments, so they may be too large or spurious. The methods differ by over half on the largest moment, which is part of their spread. Cl atoms this close in their rows probably repel one another, so they bind more weakly than in a sparser cover, and their overlap may be much of the change in conductance. Of the bare film. A start with moments didn't settle or gave no result, so a lower magnetic state may be missed.", "r²SCAN": -11.0, "PBEsol": -9.0, "RPBE": -11.0, "PBEsol+SOC": 0.0}, {"member": "F", "note": "It has moments in r²SCAN, unlike the bulk in these runs. r²SCAN tends to overestimate a metal's moments, so they may be too large or spurious. The methods differ by over half on the largest moment, which is part of their spread. Of the bare film. A start with moments didn't settle or gave no result, so a lower magnetic state may be missed.", "r²SCAN": -17.0, "PBEsol": -19.0, "RPBE": -20.0, "PBEsol+SOC": -5.0}, {"member": "H", "note": "Of the bare film. A start with moments didn't settle or gave no result, so a lower magnetic state may be missed. Of the bare film. It has moments in r²SCAN, unlike the bulk in these runs. r²SCAN tends to overestimate a metal's moments, so they may be too large or spurious. Of the bare film. The methods differ by over half on the largest moment, which is part of their spread.", "r²SCAN": 6.0, "PBEsol": -1.0, "RPBE": -3.0, "PBEsol+SOC": 11.0}, {"member": "N", "note": "In r²SCAN the cover is unstable to its molecules at this coverage. Of the bare film. A start with moments didn't settle or gave no result, so a lower magnetic state may be missed. Of the bare film. It has moments in r²SCAN, unlike the bulk in these runs. r²SCAN tends to overestimate a metal's moments, so they may be too large or spurious. Of the bare film. The methods differ by over half on the largest moment, which is part of their spread.", "r²SCAN": -6.0, "PBEsol": -12.0, "RPBE": -13.0, "PBEsol+SOC": -1.0}, {"member": "O", "note": "Of the bare film. A start with moments didn't settle or gave no result, so a lower magnetic state may be missed. Of the bare film. It has moments in r²SCAN, unlike the bulk in these runs. r²SCAN tends to overestimate a metal's moments, so they may be too large or spurious. Of the bare film. The methods differ by over half on the largest moment, which is part of their spread.", "r²SCAN": -9.0, "PBEsol": -15.0, "RPBE": -16.0, "PBEsol+SOC": -2.0}], "agreement": {"margin": 3.0, "all methods": {"on_each_member's_sign": {"agree": 1, "disagree": 0, "too_close_to_tell": 4}, "on_each_pair's_order": {"agree": 6, "disagree": 0, "too_close_to_tell": 4}}, "PBEsol against r²SCAN": {"on_each_member's_sign": {"agree": 4, "disagree": 0, "too_close_to_tell": 1}, "on_each_pair's_order": {"agree": 7, "disagree": 0, "too_close_to_tell": 3}, "mean_difference": -3.8, "mean_absolute_difference_as_percent_of_the_mean_size": 46.9, "mean_absolute_difference_in_changes_between_members_as_percent_of_their_mean_size": 43.1}, "RPBE against r²SCAN": {"on_each_member's_sign": {"agree": 4, "disagree": 0, "too_close_to_tell": 1}, "on_each_pair's_order": {"agree": 7, "disagree": 0, "too_close_to_tell": 3}, "mean_difference": -5.2, "mean_absolute_difference_as_percent_of_the_mean_size": 53.1, "mean_absolute_difference_in_changes_between_members_as_percent_of_their_mean_size": 43.1}, "PBEsol+SOC against r²SCAN": {"on_each_member's_sign": {"agree": 2, "disagree": 0, "too_close_to_tell": 3}, "on_each_pair's_order": {"agree": 6, "disagree": 0, "too_close_to_tell": 4}, "mean_difference": 8.0, "mean_absolute_difference_as_percent_of_the_mean_size": 81.6, "mean_absolute_difference_in_changes_between_members_as_percent_of_their_mean_size": 39.2}}}, {"quantity": "the change in the ballistic conductance along [001], in % of the bare film's", "methods_and_checks": ["Plane-wave DFT in VASP, for perfect, free-standing cuts through the crystal, relaxed in r²SCAN, and scaled to each other method's lattice. The cover has one atom in each repeat of the bare film, or 9.5 per nm². It's perfectly ordered, so it changes the bands but scatters nothing. Its atoms lie 2.7 Å apart, in rows that are 3.9 Å apart and run at 0° to [1-10] and 90° to [001]. PBEsol+SOC has spin–orbit coupling. Sizes are nominal. The ballistic conductance counts the open channels at 300 K, and isn't a resistivity. It hasn't been checked against measurements."], "members": [{"member": "Cl", "note": "It has moments in r²SCAN, unlike the bulk in these runs. r²SCAN tends to overestimate a metal's moments, so they may be too large or spurious. The methods differ by over half on the largest moment, which is part of their spread. Cl atoms this close in their rows probably repel one another, so they bind more weakly than in a sparser cover, and their overlap may be much of the change in conductance. Of the bare film. A start with moments didn't settle or gave no result, so a lower magnetic state may be missed.", "r²SCAN": -22.0, "PBEsol": -20.0, "RPBE": -23.0, "PBEsol+SOC": -7.0}, {"member": "F", "note": "It has moments in r²SCAN, unlike the bulk in these runs. r²SCAN tends to overestimate a metal's moments, so they may be too large or spurious. The methods differ by over half on the largest moment, which is part of their spread. Of the bare film. A start with moments didn't settle or gave no result, so a lower magnetic state may be missed.", "r²SCAN": -34.0, "PBEsol": -36.0, "RPBE": -37.0, "PBEsol+SOC": -19.0}, {"member": "H", "note": "Of the bare film. A start with moments didn't settle or gave no result, so a lower magnetic state may be missed. Of the bare film. It has moments in r²SCAN, unlike the bulk in these runs. r²SCAN tends to overestimate a metal's moments, so they may be too large or spurious. Of the bare film. The methods differ by over half on the largest moment, which is part of their spread.", "r²SCAN": -15.0, "PBEsol": -24.0, "RPBE": -24.0, "PBEsol+SOC": -4.0}, {"member": "N", "note": "In r²SCAN the cover is unstable to its molecules at this coverage. Of the bare film. A start with moments didn't settle or gave no result, so a lower magnetic state may be missed. Of the bare film. It has moments in r²SCAN, unlike the bulk in these runs. r²SCAN tends to overestimate a metal's moments, so they may be too large or spurious. Of the bare film. The methods differ by over half on the largest moment, which is part of their spread.", "r²SCAN": -19.0, "PBEsol": -27.0, "RPBE": -28.0, "PBEsol+SOC": -20.0}, {"member": "O", "note": "Of the bare film. A start with moments didn't settle or gave no result, so a lower magnetic state may be missed. Of the bare film. It has moments in r²SCAN, unlike the bulk in these runs. r²SCAN tends to overestimate a metal's moments, so they may be too large or spurious. Of the bare film. The methods differ by over half on the largest moment, which is part of their spread.", "r²SCAN": -15.0, "PBEsol": -24.0, "RPBE": -25.0, "PBEsol+SOC": -1.0}], "agreement": {"margin": 3.0, "all methods": {"on_each_member's_sign": {"agree": 4, "disagree": 0, "too_close_to_tell": 1}, "on_each_pair's_order": {"agree": 3, "disagree": 2, "too_close_to_tell": 5}}, "PBEsol against r²SCAN": {"on_each_member's_sign": {"agree": 5, "disagree": 0}, "on_each_pair's_order": {"agree": 4, "disagree": 2, "too_close_to_tell": 4}, "mean_difference": -5.2, "mean_absolute_difference_as_percent_of_the_mean_size": 28.6, "mean_absolute_difference_in_changes_between_members_as_percent_of_their_mean_size": 64.4}, "RPBE against r²SCAN": {"on_each_member's_sign": {"agree": 5, "disagree": 0}, "on_each_pair's_order": {"agree": 5, "disagree": 0, "too_close_to_tell": 5}, "mean_difference": -6.4, "mean_absolute_difference_as_percent_of_the_mean_size": 30.5, "mean_absolute_difference_in_changes_between_members_as_percent_of_their_mean_size": 53.3}, "PBEsol+SOC against r²SCAN": {"on_each_member's_sign": {"agree": 4, "disagree": 0, "too_close_to_tell": 1}, "on_each_pair's_order": {"agree": 6, "disagree": 0, "too_close_to_tell": 4}, "mean_difference": 10.8, "mean_absolute_difference_as_percent_of_the_mean_size": 53.3, "mean_absolute_difference_in_changes_between_members_as_percent_of_their_mean_size": 80.0}}}]}